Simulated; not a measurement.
{"material": "P4/mmm FePt(100) on Pnnm In₄Te₃(010)", "family": "metals on semiconductors and insulators", "design": {"substrate": "In4Te3", "film": "FePt", "fit": 1}, "method": "One abrupt interface between two stoichiometric slabs in vacuum, at 0 K, with the film strained to the substrate. Indices are on the axes of each space group's standard setting. Each crystal was relaxed beforehand in r²SCAN+rVV10 in VASP. The learned potential PET-MAD ranked its faces and endings, and with D3 chose the arrangement, and but for magnetic metals and some other magnets set the film's thinning and inner displacements and each slab's far face, which DFT holds as they are. r²SCAN+rVV10 in our DFT code (PAW, 480 eV, dipole correction) relaxed up to 6 Å on each side of the interface, and the same atoms of each slab alone, for up to three pairs of endings. The values are those of the pair with the highest work of separation less the cost of its two cuts, which is the potential's less what the bare slabs gain in DFT. Band edges are those of the unstrained bulk crystals in HSE06, plus any spin–orbit shift from r²SCAN in VASP, lined up by the atoms' potentials in each slab's middle, and followed to the interface along any field there.", "check_against_measurements": {"summary": "The barriers were compared with published measurements on 249 pairs, whatever face was measured and with a pair's two barriers related by its measured gap, and were 0.45 eV off for electrons and 0.53 for holes (root mean square), with the largest misses on wide gaps. Their differences between two substrates under one metal beat predicting none, though for electrons only narrowly without the gaps of over 5 eV, but those between two metals on one substrate didn't: they were 0.44 eV off against 0.38, though 70% of those measured at 0.2 eV or more had the right sign. The works were compared with those of 62 pairs, mostly from liquid drops on ceramics or glass and then raised by 28% (the median by which the solid metals' calculated surface energies exceed their liquids' measured surface tensions), and were 0.76 J/m² too high on average, most of all on nitrides, SiC and diamond, and their differences were worse than predicting none (1.04 against 0.54 J/m²). The dipole is unchecked. Where two metals' barriers were calculated to differ by 0.65 eV or more, the measured difference was typically a third of that, so a ranking of metals is the calculation's, and may not hold in real contacts. The 25 electron barriers that were calculated at 0.6 eV or less, with 1.5 eV or more for holes, were 0.5 eV too low on average. About a fifth of the library was added after this comparison: most of its magnets, ordered alloys and semimetals, every crystal of over 24 atoms, and those with Pr, Nd or a noble gas. Eleven electron barriers with those metals, seven of them Cr's, were then 0.77 eV off, or 0.43 without Cr on BN, which was 2.2 eV too low. Three more were stopped unfinished.", "properties": {"electron barrier": {"bar": "missed, with an error in a change of substrate of 0.63 eV, against a bar of 0.40 and 1.31 for predicting no change", "least_change_taken_as_resolved": "0.65 eV"}, "hole barrier": {"bar": "missed, with an error in a change of substrate of 0.80 eV, against a bar of 0.40 and 1.71 for predicting no change", "least_change_taken_as_resolved": "0.8 eV"}}, "failed": {"a barrier's change between two metals on one substrate": "an error of 0.44 eV, against a bar of 0.40 and 0.38 for predicting no change", "work of separation": "an error in a change of 1.04 J/m², against a bar of 0.45 and 0.54 for predicting no change"}}, "known_limit": "Against measurements of liquid metals on crystals with a gap, this method's works of separation did worse than predicting no change. They are those of ideal, clean faces, and can be many times the measured ones, above all on diamond, SiC and nitrides.", "warnings": ["Only those faces of In₄Te₃ that have small cells were tried, so it may have one of lower energy.", "Nothing tests how far the two crystals would react in time, or whether this interface could be grown. Other faces, endings or oxygen contents can give very different values."], "caution": "Some of these results are doubtful; see the notes after them.", "substrate": {"formula": "In4Te3", "space_group": "Pnnm", "lattice_lengths_A": [12.834, 15.778, 4.45], "face": "(010)", "cells_in_the_ending": 1, "outer_planes_before_relaxing": "InTe, In at 1.8 Å, Te at 2.7 Å", "on_the_relaxed_bare_face": "each element's outermost atom lies at a depth of 0.0 Å for Te and 0.4 Å for In", "hse06_gap_eV": 0.47, "r2scan_rvv10_gap_without_spin_orbit_coupling_eV": 0.36, "spin_orbit_coupling_included": true, "bare_ionisation_energy_eV": 4.57, "bare_electron_affinity_eV": 4.1}, "film": {"formula": "FePt", "space_group": "P4/mmm", "lattice_lengths_A": [2.727, 2.727, 3.709], "face": "(100)", "cells_in_the_ending": 1, "outer_planes_before_relaxing": "Pt, Fe at 1.4 Å, Pt at 2.7 Å", "on_the_relaxed_bare_face": "each element's outermost atom lies at a depth of 0.0 Å for Pt and 1.3 Å for Fe", "note": "The lattice lengths are the unstrained crystal's, and the bare levels the strained film's.", "bare_work_function_eV": 5.04}, "fit": "6 cells of FePt(100) on 1 of In₄Te₃(010), with [011] along [001], in 57.1 Å² and 102 atoms; the film is strained by −1.2% and −4.8% in the plane and +3.3% along its normal", "values": {"electron_barrier_eV": 0.05, "hole_barrier_eV": 0.41, "work_of_separation_J_per_m2": 2.11, "shortest_distance_across_A": 2.65, "interface_dipole_eV": 0.88}, "standard_errors": {"electron_barrier_eV": 0.2, "hole_barrier_eV": 0.2, "interface_dipole_eV": 0.2}, "definitions": {"electron_barrier_eV": "The substrate's conduction edge less the Fermi level.", "hole_barrier_eV": "The Fermi level less the substrate's valence edge.", "work_of_separation_J_per_m2": "The energy to part the interface into two relaxed slabs, with the film still strained.", "shortest_distance_across_A": "The shortest distance between an atom of the substrate and one of the film.", "interface_dipole_eV": "How far joining raises the film's levels against the substrate's, from where a common vacuum level puts them.", "standard_errors": "Rough allowances for tied endings, a field in a slab, charge in r²SCAN's bands or a semimetal's gap on the k-mesh. They aren't statistical, and leave out the method's own error."}, "search": ["the learned potential PET-MAD, with D3's dispersion, relaxed 32 placings of 2 pairs of endings, and has a work of separation of 2.03 J/m² for this one", "In₄Te₃ ends, before relaxing and in one cell of its face, in InTe, In at 1.8 Å, Te at 2.7 Å", "FePt ends, before relaxing and in one cell of its face, in Pt, Fe at 1.4 Å, Pt at 2.7 Å", "FePt's (100) is (110) on the fcc-like axes that are often used for it", "the potential has no spin, and was given Cr in place of Fe", "in the search, ferromagnetic FePt kept its bulk's structure throughout"], "other_endings": ["in the same DFT with FePt ending in Fe, Pt at 1.4 Å, Fe at 2.7 Å, which ranks 0.47 J/m² behind: electron barrier 0.38 eV, hole barrier 0.09 eV, dipole −0.69 eV and work of separation 1.38 J/m², with a bare work function of 3.80 eV for FePt and Fe–Te nearest across (its joined cell's furthest atom, of Te, moved 3.76 Å; less sure, for charge in r²SCAN's own bands, a rearranged joined cell and the start of a reaction or of mixing)"], "bonding": "shortest distance across 2.65 Å (Pt–Te, the film's atom first); contacts within 1.17 times their covalent radii and 0.7 Å of both atoms' shortest: Pt–Te 10.5 per nm² at 2.65–2.82 Å, Pt–In 14.0 per nm² at 2.66–2.88 Å, Fe–Te 1.8 per nm² at 3.00 Å, Fe–In 3.5 per nm² at 3.05–3.06 Å", "structure": {"cell_A": [[4.45, 0.0, 0.0], [0.0, 12.834, 0.0], [0.0, 0.0, 51.84]], "symbols": "Te In In Te In In Te Te In In Te Te In In In In Te Te In In Te Te In In Te Te In In In In Te Te In In Te Te In In Te In In Te Fe Pt Fe Pt Fe Pt Fe Pt Fe Pt Fe Pt Fe Pt Fe Pt Fe Pt Fe Pt Fe Pt Fe Pt Fe Pt Fe Pt Fe Pt Fe Pt Fe Pt Fe Pt Fe Pt Fe Pt Fe Pt Fe Pt Fe Pt Fe Pt Fe Pt Fe Pt Fe Pt Fe Pt Fe Pt Fe Pt", "substrate_atoms": 42, "positions_from_the_learned_potential_A": [[4.45, 8.24, 6.52], [4.45, 11.35, 6.94], [2.22, 8.19, 8.28], [2.22, 10.95, 9.3], [2.23, 6.76, 10.67], [4.45, 10.9, 11.27], [2.23, 1.77, 11.07], [0.01, 8.15, 12.04], [2.22, 4.37, 12.19], [0.01, 0.58, 12.54], [0.0, 4.62, 14.06], [2.22, 10.92, 14.38], [2.22, 7.76, 14.45], [0.0, 1.87, 15.0], [0.0, 10.96, 16.16], [2.22, 5.08, 16.72], [2.22, 1.91, 16.79], [0.0, 8.21, 17.1], [0.0, 12.51, 18.48], [2.22, 8.41, 18.97], [0.0, 4.66, 19.14], [2.22, 11.08, 19.92], [0.0, 1.99, 20.08], [2.22, 6.1, 20.57], [2.22, 1.8, 21.95], [0.0, 8.33, 22.26], [0.0, 11.5, 22.34], [2.22, 4.54, 22.89], [2.22, 8.29, 24.05], [0.0, 1.34, 24.61], [0.0, 4.51, 24.68], [2.22, 11.04, 24.99], [2.23, 6.98, 26.53], [4.44, 10.81, 26.77], [2.38, 2.06, 28.06], [4.44, 8.29, 27.97], [2.14, 5.08, 28.68], [0.16, 0.21, 28.39], [4.37, 4.89, 30.62], [0.57, 12.17, 31.0], [2.3, 1.9, 31.0], [2.2, 8.3, 31.11], [3.66, 10.32, 45.32], [1.44, 10.32, 43.91], [3.66, 10.32, 42.5], [1.44, 10.32, 41.1], [3.66, 10.32, 39.69], [1.44, 10.32, 38.28], [3.66, 10.32, 36.87], [1.44, 10.32, 35.46], [3.66, 10.32, 34.06], [1.44, 10.32, 32.65], [0.7, 12.46, 45.32], [2.92, 12.46, 43.91], [0.7, 12.46, 42.5], [2.92, 12.46, 41.1], [0.7, 12.46, 39.69], [2.92, 12.46, 38.28], [0.7, 12.46, 36.87], [2.92, 12.46, 35.46], [0.7, 12.46, 34.06], [2.92, 12.46, 32.65], [3.66, 3.91, 45.32], [1.44, 3.91, 43.91], [3.66, 3.91, 42.5], [1.44, 3.91, 41.1], [3.66, 3.91, 39.69], [1.44, 3.91, 38.28], [3.66, 3.91, 36.87], [1.44, 3.91, 35.46], [3.66, 3.91, 34.06], [1.44, 3.91, 32.65], [2.18, 1.77, 45.32], [4.41, 1.77, 43.91], [2.18, 1.77, 42.5], [4.41, 1.77, 41.1], [2.18, 1.77, 39.69], [4.41, 1.77, 38.28], [2.18, 1.77, 36.87], [4.41, 1.77, 35.46], [2.18, 1.77, 34.06], [4.41, 1.77, 32.65], [0.7, 6.04, 45.32], [2.92, 6.04, 43.91], [0.7, 6.04, 42.5], [2.92, 6.04, 41.1], [0.7, 6.04, 39.69], [2.92, 6.04, 38.28], [0.7, 6.04, 36.87], [2.92, 6.04, 35.46], [0.7, 6.04, 34.06], [2.92, 6.04, 32.65], [2.18, 8.18, 45.32], [4.41, 8.18, 43.91], [2.18, 8.18, 42.5], [4.41, 8.18, 41.1], [2.18, 8.18, 39.69], [4.41, 8.18, 38.28], [2.18, 8.18, 36.87], [4.41, 8.18, 35.46], [2.18, 8.18, 34.06], [4.41, 8.18, 32.65]], "relaxed_positions_A": [[4.45, 8.24, 6.52], [4.45, 11.35, 6.94], [2.22, 8.19, 8.28], [2.22, 10.95, 9.3], [2.23, 6.76, 10.67], [4.45, 10.9, 11.27], [2.23, 1.77, 11.07], [0.01, 8.15, 12.04], [2.22, 4.37, 12.19], [0.01, 0.58, 12.54], [0.0, 4.62, 14.06], [2.22, 10.92, 14.38], [2.22, 7.76, 14.45], [0.0, 1.87, 15.0], [0.0, 10.96, 16.16], [2.22, 5.08, 16.72], [2.22, 1.91, 16.79], [0.0, 8.21, 17.1], [0.0, 12.51, 18.48], [2.22, 8.41, 18.97], [0.0, 4.66, 19.14], [2.22, 11.08, 19.92], [0.0, 1.99, 20.08], [2.22, 6.1, 20.57], [2.22, 1.8, 21.95], [0.0, 8.33, 22.26], [0.0, 11.5, 22.34], [2.22, 4.54, 22.89], [2.22, 8.29, 24.05], [0.0, 1.34, 24.61], [0.0, 4.51, 24.68], [2.22, 11.04, 24.99], [2.24, 6.92, 26.51], [4.44, 10.77, 26.77], [2.35, 1.95, 28.07], [4.46, 8.24, 27.94], [2.17, 4.98, 28.64], [0.13, 0.11, 28.48], [4.4, 4.98, 30.64], [0.52, 12.24, 31.13], [2.41, 2.08, 31.08], [2.21, 8.4, 31.18], [3.68, 10.42, 45.35], [1.46, 10.42, 43.94], [3.68, 10.42, 42.53], [1.46, 10.42, 41.12], [3.68, 10.42, 39.71], [1.46, 10.42, 38.31], [3.69, 10.42, 36.93], [1.48, 10.41, 35.55], [3.71, 10.46, 34.08], [1.5, 10.4, 32.77], [0.72, 12.55, 45.35], [2.94, 12.55, 43.94], [0.72, 12.55, 42.53], [2.94, 12.55, 41.12], [0.72, 12.55, 39.71], [2.94, 12.55, 38.31], [0.7, 12.56, 36.95], [2.92, 12.58, 35.55], [0.65, 12.53, 34.15], [2.8, 12.64, 32.71], [3.68, 4.0, 45.35], [1.46, 4.0, 43.94], [3.68, 4.0, 42.53], [1.46, 4.0, 41.12], [3.68, 4.0, 39.71], [1.46, 4.0, 38.31], [3.68, 4.0, 36.93], [1.44, 4.02, 35.51], [3.66, 3.99, 34.06], [1.4, 4.03, 32.72], [2.2, 1.86, 45.35], [4.42, 1.86, 43.94], [2.2, 1.86, 42.53], [4.42, 1.86, 41.12], [2.2, 1.86, 39.71], [4.42, 1.86, 38.31], [2.21, 1.87, 36.94], [4.45, 1.86, 35.54], [2.26, 1.9, 34.13], [4.54, 1.78, 32.71], [0.72, 6.14, 45.35], [2.94, 6.14, 43.94], [0.72, 6.14, 42.53], [2.94, 6.14, 41.12], [0.72, 6.14, 39.71], [2.94, 6.14, 38.31], [0.72, 6.15, 36.92], [2.96, 6.13, 35.51], [0.72, 6.16, 34.07], [2.95, 6.14, 32.7], [2.2, 8.28, 45.35], [4.42, 8.28, 43.94], [2.2, 8.28, 42.53], [4.42, 8.28, 41.12], [2.2, 8.28, 39.71], [4.42, 8.28, 38.31], [2.2, 8.27, 36.95], [4.41, 8.29, 35.54], [2.19, 8.25, 34.17], [4.41, 8.31, 32.75]], "largest_force_eV_per_A": 0.047}, "notes_on_the_results": {"warnings": ["The Fermi level has reached r²SCAN's own conduction band, whose carriers hold it back, so the barriers are less sure. The edges are read just behind the relaxed atoms.", "The joined cell has rearranged, moving an atom of Te in In₄Te₃ by 6.5 Å, and another search could end elsewhere.", "The crystals have begun to react or mix, and the values include that. These atoms have lost at least half of their shortest bonds to their own crystal, and are bonded to the other: 1 In of In₄Te₃ (from Te to Pt) and 1 Te of In₄Te₃ (from In to Pt)."]}, "run_times": ["structure search with the learned potential PET-MAD and D3 (102 atoms): 198 s on 16 vCPUs (AMD EPYC).", "r²SCAN+rVV10 potentials and edges of a bulk crystal in our DFT code (28 atoms): 22 s on 16 vCPUs (Intel Xeon).", "HSE06 band edges of a bulk crystal in our DFT code (28 atoms): 15 s on 60 vCPUs (AMD EPYC).", "r²SCAN+rVV10 relaxation of a slab in our DFT code, 5 runs (42 to 102 atoms): 54 to 2,036 s each on 16 vCPUs (AMD EPYC).", "r²SCAN+rVV10 single point of a slab in our DFT code, 2 runs (102 atoms): 522 to 546 s each on 60 vCPUs (AMD EPYC).", "r²SCAN+rVV10 single point of a slab in our DFT code, 3 runs (42 to 60 atoms): 79 to 285 s each on 16 vCPUs (AMD EPYC, Intel Xeon)."]}